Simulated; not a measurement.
{"formula": "ZnWN2", "space_group": "P6_3mc", "property": "pair of antisites", "of": {"defect": "W and Zn on each other's sites", "charge": 0}, "method": {"name": "r²SCAN supercell, relaxed in a fixed cell", "program": "dft", "known_error": "It wasn't checked against measurement; in our tests larger cells changed it by up to 0.52 eV, and may change it by more where the two atoms aren't neighbours or leave their sites."}, "notes": ["Two nearby atoms of unlike elements, from among W and Zn, were exchanged in a supercell of 96 atoms that repeats every 10.1 Å, and all atoms were relaxed in the fixed cell.", "The values leave out spin–orbit coupling."], "caution": "The crystal's structure or ground state is in some doubt; see the notes after the results.", "structure": {"cell": {"a": 2.917, "c": 11.454}, "sites": [["Zn", "2b", "1/3", "2/3", 0], ["W", "2b", "1/3", "2/3", 0.23], ["N", "2b", "1/3", "2/3", 0.6132], ["N", "2b", "1/3", "2/3", 0.8362]], "relaxed_in": "r²SCAN", "starting_structure": "a guess, made by putting other elements into another crystal's structure, and relaxing or resizing it with learned potentials"}, "values": {"energy_to_exchange_two_nearby_atoms_eV": 6.21}, "ground_state": {"method": "r²SCAN", "program": "dft", "energy_above_hull_meV_per_atom": 12, "magnetic_order": "none"}, "notes_on_the_results": {"notes": ["The pair is W–Zn (2.63 Å), whose exchange takes 6.21 eV.", "The mean distance to the atoms that were nearest to each site goes from 2.11 to 2.45 Å with Zn on W's site (6 N, which end at 1.92 to 2.99 Å) and from 1.88 to 2.06 Å with W on Zn's site (1 N). Those atoms are each site's nearest before the swap, and needn't be so afterwards. The distances that shorten by 0.4 Å or more, to under 3.6 Å, are 3 Zn–Zn from 3.52 to 2.89 Å. One Zn atom moves by 0.8 Å.", "A learned potential (PET-OMat) gave DFT its first guess, and found no other low minimum by pushing the atoms around this pair, leaving aside any in which it goes back.", "The remaining notes are on the crystal's structure and ground state.", "The ground state's bands, in r²SCAN, touch or overlap only slightly, and that functional can close a real gap."]}, "run_times": {"this_property": ["The learned potential PET-OMat, relaxations of a supercell with an antisite pair (96 atoms, 1 defect position): 61 s on 16 vCPUs (AMD EPYC).", "r²SCAN relaxation in a fixed cell, 2 runs (96 atoms, 3×3×3 k-mesh): 56 s (5 steps) and 79 s (7 steps) on 16 vCPUs (AMD EPYC).", "r²SCAN single point, 3 runs (96 atoms): from 81 s (3×3×3 k-mesh, spin-polarised) to 2.5 min (180 k-points) on 16 vCPUs, summing to 5.3 min.", "r²SCAN single point, 2 runs (8 atoms): 9 s (324 k-points) and 24 s (2,160 k-points) on 4 vCPUs (AMD EPYC).", "Together these used 2.3 vCPU-hours.", "Its runs, timed or not, include those on the perfect crystal."]}}